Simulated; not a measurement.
{"series": "Ordered monolayers: R = biphenyl-4-yl; R–COOH → RCOO* + ½ H₂", "what_changes": "the face", "about": "These values are gathered from the members' own records, and the series may have further members that aren't given here. A pair of members is compared in the methods that have both. The methods disagree on it if two put it in opposite orders, each by more than any stated margin, and it's otherwise too close to tell if one is within that margin. Signs are counted likewise. A percentage is null where the mean size is within the margin. Agreement between methods doesn't show that they're right.", "quantities": [{"quantity": "the energy of the equation, per molecule, in eV"}, {"quantity": "the change of work function, in eV", "methods_and_checks": ["Plane-wave PAW DFT in VASP 6.6.1, at 0 K with no vibrations. rev-vdW-DF2 relaxed the structures, and r²SCAN+rVV10, optB88-vdW and BEEF-vdW are single points on those. Each member's value is that of its density nearest to close packing, of up to three, leaving out any so crowded that a sparser layer is over 0.1 eV lower per molecule and lower even per area, and if possible any with an unbound molecule. Its note gives that density, which also moves its values. These calculations missed our marks against measured monolayers, as their changes of work function are off by 69 to 87%, mostly too negative, and their energies are unchecked. A second, harder search of 55 random layers found a packing over 0.1 eV lower for 3 of them, by up to 0.3 eV (16%). It moved their changes of work function, which depend strongly on the packing, by about 0.14 eV (12%) on average, and by up to 1.6 eV."], "members": [{"member": "bare Ag(111)", "note": "At 4.63 molecules per nm².", "rev-vdW-DF2": -0.87, "r²SCAN+rVV10": -0.81, "optB88-vdW": -0.81, "BEEF-vdW": -0.65}, {"member": "bare Al(111)", "note": "At 4.15 molecules per nm². This slab is thin: in single points with six more planes, three layers bound 0.05 to 0.14 eV (3 to 4%) more weakly, and their changes of work function were up to 0.1 eV (8%) more negative.", "rev-vdW-DF2": -1.44, "r²SCAN+rVV10": -1.64, "optB88-vdW": -1.38, "BEEF-vdW": -1.4}, {"member": "bare Au(111)", "note": "At 4.58 molecules per nm².", "rev-vdW-DF2": -1.17, "r²SCAN+rVV10": -1.05, "optB88-vdW": -1.13, "BEEF-vdW": -0.93}, {"member": "bare Co(0001)", "note": "At 4.76 molecules per nm².", "rev-vdW-DF2": -1.83, "r²SCAN+rVV10": -1.88, "optB88-vdW": -1.78, "BEEF-vdW": -1.66}, {"member": "bare Cu(100)", "note": "At 4.51 molecules per nm².", "rev-vdW-DF2": -1.45, "r²SCAN+rVV10": -1.51, "optB88-vdW": -1.38, "BEEF-vdW": -1.29}, {"member": "bare Cu(111)", "note": "At 4.55 molecules per nm².", "rev-vdW-DF2": -1.4, "r²SCAN+rVV10": -1.47, "optB88-vdW": -1.31, "BEEF-vdW": -1.24}, {"member": "bare Ir(111)", "note": "At 4.49 molecules per nm². ", "rev-vdW-DF2": -2.47, "r²SCAN+rVV10": -2.48, "optB88-vdW": -2.42, "BEEF-vdW": -2.31}, {"member": "bare Mo(110)", "note": "At 4.77 molecules per nm².", "rev-vdW-DF2": -1.93, "r²SCAN+rVV10": -2.08, "optB88-vdW": -1.89, "BEEF-vdW": -1.8}, {"member": "bare Ni(111)", "note": "At 4.81 molecules per nm².", "rev-vdW-DF2": -1.77, "r²SCAN+rVV10": -1.69, "optB88-vdW": -1.72, "BEEF-vdW": -1.6}, {"member": "bare NiAl(110)", "note": "At 4.33 molecules per nm².", "rev-vdW-DF2": -2.05, "r²SCAN+rVV10": -2.25, "optB88-vdW": -2.03, "BEEF-vdW": -1.98}, {"member": "bare Pt(111)", "note": "At 4.28 molecules per nm².", "rev-vdW-DF2": -2.34, "r²SCAN+rVV10": -2.35, "optB88-vdW": -2.26, "BEEF-vdW": -2.17}, {"member": "bare Rh(111)", "note": "At 4.60 molecules per nm².", "rev-vdW-DF2": -1.95, "r²SCAN+rVV10": -1.9, "optB88-vdW": -1.9, "BEEF-vdW": -1.76}, {"member": "bare Ru(0001)", "note": "At 4.54 molecules per nm².", "rev-vdW-DF2": -2.0, "r²SCAN+rVV10": -2.03, "optB88-vdW": -1.96, "BEEF-vdW": -1.83}, {"member": "bare RuAl(110)", "note": "At 3.99 molecules per nm².", "rev-vdW-DF2": -1.37, "r²SCAN+rVV10": -1.39, "optB88-vdW": -1.32, "BEEF-vdW": -1.23}, {"member": "bare Ta(110)", "note": "At 4.35 molecules per nm². A carboxylate has bent over, and binds through its carbon too, with two single C–O bonds. Its dipole is unlike the upright form's.", "rev-vdW-DF2": -1.22, "r²SCAN+rVV10": -1.35, "optB88-vdW": -1.15, "BEEF-vdW": -1.12}, {"member": "bare TiN(100)", "note": "At 4.48 molecules per nm².", "rev-vdW-DF2": -0.21, "r²SCAN+rVV10": -0.09, "optB88-vdW": -0.17, "BEEF-vdW": -0.09}, {"member": "bare W(110)", "note": "At 4.72 molecules per nm².", "rev-vdW-DF2": -2.16, "r²SCAN+rVV10": -2.33, "optB88-vdW": -2.11, "BEEF-vdW": -2.08}], "agreement": {"margin": 0.3, "all methods": {"on_each_member's_sign": {"agree": 16, "disagree": 0, "too_close_to_tell": 1}, "on_each_pair's_order": {"agree": 88, "disagree": 0, "too_close_to_tell": 48}}, "r²SCAN+rVV10 against rev-vdW-DF2": {"on_each_member's_sign": {"agree": 16, "disagree": 0, "too_close_to_tell": 1}, "on_each_pair's_order": {"agree": 89, "disagree": 0, "too_close_to_tell": 47}, "mean_difference": -0.0394, "mean_absolute_difference_as_percent_of_the_mean_size": 5.5, "mean_absolute_difference_in_changes_between_members_as_percent_of_their_mean_size": 19.0}, "optB88-vdW against rev-vdW-DF2": {"on_each_member's_sign": {"agree": 16, "disagree": 0, "too_close_to_tell": 1}, "on_each_pair's_order": {"agree": 97, "disagree": 0, "too_close_to_tell": 39}, "mean_difference": 0.0535, "mean_absolute_difference_as_percent_of_the_mean_size": 3.3, "mean_absolute_difference_in_changes_between_members_as_percent_of_their_mean_size": 2.9}, "BEEF-vdW against rev-vdW-DF2": {"on_each_member's_sign": {"agree": 16, "disagree": 0, "too_close_to_tell": 1}, "on_each_pair's_order": {"agree": 95, "disagree": 0, "too_close_to_tell": 41}, "mean_difference": 0.146, "mean_absolute_difference_as_percent_of_the_mean_size": 9.0, "mean_absolute_difference_in_changes_between_members_as_percent_of_their_mean_size": 9.2}}}]}